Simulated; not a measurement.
{"solid": "V8O", "about": "A crystal that was calculated as a possible film or rival in conductors' atomic layer deposition. It may be unstable, or no solid at these temperatures. It was relaxed from a database's structure, with no shaking. No other forms were searched, so this needn't be the lowest or the usual one.", "method": "Plane-wave PAW DFT, with no Hubbard U or spin–orbit coupling. rev-vdW-DF2 made the structures, and the other functionals are single points on those. Each energy had a search for lower electronic states, and is extrapolated to no smearing. optB88-vdW is close kin to rev-vdW-DF2, so their agreement shows little, and RPBE has no dispersion, which leaves layered and molecular crystals strained or unbound. Every functional's thermal terms come from rev-vdW-DF2's harmonic phonons (by phonopy), at a fixed volume, with no electronic, magnetic or configurational entropy. Melting, sublimation and other changes of phase are ignored.", "lab_check": "This sort of solid hasn't been checked against measurements here.", "formation_in_eV_an_atom": {"from": "solid V and O₂ as an ideal gas at 1 bar", "static_energy": {"rev-vdW-DF2": -0.523, "r²SCAN+rVV10": -0.561, "optB88-vdW": -0.535, "RPBE": -0.441}, "agreement_on_that": "The methods agree on the sign, and range over 0.12 eV an atom, or 23% of their mean.", "enthalpy_at_298_K": {"rev-vdW-DF2": -0.518, "r²SCAN+rVV10": -0.556, "optB88-vdW": -0.53, "RPBE": -0.436}, "free_energy_at_200_°C": {"rev-vdW-DF2": -0.44, "r²SCAN+rVV10": -0.478, "optB88-vdW": -0.452, "RPBE": -0.358}, "free_energy_at_300_°C": {"rev-vdW-DF2": -0.423, "r²SCAN+rVV10": -0.461, "optB88-vdW": -0.435, "RPBE": -0.341}, "free_energy_at_400_°C": {"rev-vdW-DF2": -0.407, "r²SCAN+rVV10": -0.445, "optB88-vdW": -0.418, "RPBE": -0.325}}, "in_rev-vdW-DF2": {"space_group": "P4_2/mnm (136)", "volume_in_Å³_an_atom": 12.36, "shortest_distances_in_Å": {"O–O": 2.958, "O–V": 1.919, "V–V": 2.468}, "structure": {"cell": {"a_Å": 8.672, "b_Å": 8.672, "c_Å": 2.958, "alpha": 90.0, "beta": 90.0, "gamma": 90.0}, "fractional_positions": "V 0.1283 0.3826 0.5000; V 0.8717 0.6174 0.5000; V 0.6283 0.1174 0.0000; V 0.3717 0.8826 0.0000; V 0.3826 0.1283 0.5000; V 0.6174 0.8717 0.5000; V 0.1174 0.6283 0.0000; V 0.8826 0.3717 0.0000; V 0.6565 0.3435 0.5000; V 0.3435 0.6565 0.5000; V 0.1565 0.1565 0.0000; V 0.8435 0.8435 0.0000; V 0.8814 0.1186 0.5000; V 0.1186 0.8814 0.5000; V 0.3814 0.3814 0.0000; V 0.6186 0.6186 0.0000; O 0.5000 0.5000 0.5000; O 0.0000 0.0000 0.0000"}, "phonons": {"atoms_in_the_supercell": 54, "highest_in_cm⁻¹_with_no_LO–TO_splitting": 675, "zero_point_energy_in_eV_an_atom": 0.048, "entropy_at_298_K_in_J/K_a_mole_of_formula_units": 208.5}}, "doubts": ["Only collinear magnetic orders that fit this cell were searched. Without a U these functionals describe such a salt's open d shells poorly."], "run_times": ["rev-vdW-DF2 relaxation of a crystal (18 atoms): 29 s on 16 vCPUs (Intel Xeon).", "rev-vdW-DF2 single point, with a search for lower electronic states (18 atoms): 28 s on 16 vCPUs (AMD EPYC).", "r²SCAN+rVV10 single point, with a search for lower electronic states (18 atoms): 161 s on 16 vCPUs (Intel Xeon).", "optB88-vdW single point, with a search for lower electronic states (18 atoms): 33 s on 16 vCPUs (AMD EPYC).", "RPBE single point, with a search for lower electronic states (18 atoms): 24 s on 16 vCPUs (AMD EPYC).", "rev-vdW-DF2 forces for phonopy's finite displacements, in the DFT code (54 atoms): 480 s on 16 vCPUs (AMD EPYC)."]}